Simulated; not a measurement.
{"subject": "Diffusion of B as an interstitial along the coincidence interface of Al3Sc(111) with O-terminated α-quartz SiO2(0001)", "series": ["Interstitials diffusing along the coincidence interface of Al3Sc(111) with O-terminated α-quartz SiO2(0001), in which the moving element changes", "Diffusion of B as an interstitial along interfaces of Al3Sc (L12), in which the liner or cap changes"], "method": "Plane-wave PAW r²SCAN, at a cutoff of 540 eV, with no spin–orbit coupling, zero-point energy, tunnelling or entropy. The periodic cell has 148 sites and one defect, 10.0 Å from its images. Its size is fixed, as are the atoms at its second interface, 15.5 Å away through the Al3Sc and 10.6 Å on the other side. The perfect crystal's cell has 108 sites, and meshes that are about as dense. A learned potential proposed the defect's forms and the hops between them, some of several atoms at once, from 4.5 Å into the Al3Sc, where heights are negative, to 1.0 Å beyond the interface. The guest wasn't tried on the sites of the SiO2 or inside that, where it may lie lower. An optimiser of ours then relaxed on r²SCAN's forces the forms that might be lowest, and the forms and saddles of the lowest routes, aiming at 0.03 eV/Å, on 4 k-points and with a Gaussian smearing of 0.25 eV. Those runs had no spin. Hops in which atoms pass from site to site in a ring round the cell, or that take an antisite about half its width from the rest of the defect, were left out. Each relaxed hop was traced from end to end, in steps that move no atom by more than about 1 Å, so a short one may have no points but its ends and its top. No frequencies were calculated. Each energy is a single point on 27 k-points, with a search for lower electronic states, extrapolated from a smearing of 0.15 eV. There the program solves a few k-points and interpolates to the rest, and the search's trials take a coarser mesh. The other methods are such single points on r²SCAN's deciding structures, on 27 k-points, scaled to their own volume of Al3Sc: PBEsol (510 eV, lengths × 0.9961) and RPBE (510 eV, lengths × 1.0128). Lengths, charges and moments are r²SCAN's. A route is a chain of hops that carries B on without end, at least partly along the named direction, and its migration barrier is its highest point over that defect's lowest form. Each migration barrier counts from the lowest state in its own cell, so where the interface binds the mover it can have a higher one than the crystal and still carry more.", "known_errors": "In random cases without a gap, a second search, twice as hard and on another potential, changed the easiest direction's value by 0.03 eV on average (2% of the mean value), and by over 0.1 eV in 4 of 32, and the other direction's by 0.02 eV on average (1% of the mean value), and by over 0.1 eV in 3 of 32. In tests, mostly of metals' grain boundaries, a new search in a cell of about twice the area changed the easiest direction's value by 0.15 eV on average (8% of the mean value), and by over 0.1 eV in 7 of 12, and the other direction's by 0.13 eV on average (6% of the mean value), and by over 0.1 eV in 3 of 11. One ordered boundary or interface at 0 K isn't a real one, which is more disordered and has many routes.", "lab_check": "This sort missed its lab check, of activation energies along wires' interfaces. Differences between liners or caps were off by 0.39 eV, or 128% of their measured size. Real liners and caps are often amorphous, and ours are crystals.", "clean_interface": {"method": "r²SCAN", "surface_cells_of_wire_and_partner": [3, 4], "angle_between_their_shortest_lattice_vectors_deg": 30.0, "wire_strain_percent": 0, "partner_principal_strains_percent": [1.7, 1.7], "wire_thickness_A": 15.5, "partner_thickness_A": 10.6, "wire_atoms_in_a_full_layer": 12, "wire_atoms_added_at_the_interface": 8, "wires_outer_layers": [{"atoms": 8, "spacing_from_the_partners_first_layer_A": 1.27}], "pairs_across_the_interface": {"Al-O": {"shortest_A": 1.75, "within_2.24_A": {"pairs_per_nm2": 10.4, "mean_A": 1.86}}, "Al-Si": {"shortest_A": 2.98}, "Sc-O": {"shortest_A": 2.05, "within_2.83_A": {"pairs_per_nm2": 6.9, "mean_A": 2.21}}, "Sc-Si": {"shortest_A": 3.06, "within_3.37_A": {"pairs_per_nm2": 2.3, "mean_A": 3.07}}}, "work_of_parting_one_layer_within_the_wire_J_m2": 2.08, "partner": "Every layer of it has distorted, by 0.23 to 0.9 Å.", "found_by": "learned potentials' searches over translations and the number of the wire's formula units, with the lowest forms relaxed in r²SCAN. The orientation and termination were chosen, and the interface was kept sharp."}, "doubts": ["Some of these results are doubtful; see the notes after them."], "in_the_perfect_crystal": [{"defect": "B as an interstitial", "searched": {"PET-MAD": {"starts": 25, "forms": 2, "paths": 8}, "r²SCAN": {"forms": 2, "paths": 1}}, "forms": [{"form": "A", "B": {"neighbours_A": {"Al": [2.08, 2.08, 2.08, 2.08], "Sc": [2.21, 2.21]}, "next_atom_beyond_those_A": 3.59, "Voronoi_volume_A3": 9.5, "Bader_charge_e": -3.5}, "over_the_lowest_form_eV": {"r²SCAN": 0.0}}, {"form": "B", "B": {"neighbours_A": {"Al": [2.02, 2.25, 2.25, 2.25, 2.25]}, "next_atom_beyond_those_A": 2.95, "Voronoi_volume_A3": 11.6}, "atoms_between_sites": ["Al", "B"], "host_atoms_well_off_their_sites": 1, "over_the_lowest_form_eV": {"r²SCAN": 0.64}}], "main_hops": [{"hop": 1, "between_forms": ["A", "B"], "atoms_that_move_A": [["B", 2.32], ["Al", 0.92]], "B_at_the_top": {"neighbours_A": {"Al": [1.96, 1.96]}, "next_atom_beyond_those_A": 2.31, "Voronoi_volume_A3": 11.0, "Bader_charge_e": -2.91}, "top_over_its_two_ends_eV": {"r²SCAN": [1.74, 1.09]}, "top_over_the_lowest_form_eV": {"r²SCAN": 1.74}}], "lowest_route_in_any_direction": {"hops_in_a_repeat": 2, "repeat_A": 4.09, "highest_hop": 1, "migration_barrier_eV": {"r²SCAN": 1.74, "PBEsol": 1.64, "RPBE": 1.57}}}], "at_the_interface": [{"defect": "B as an interstitial", "searched": {"PET-MAD": {"starts": 217, "paths": 581}, "r²SCAN": {"paths": 8, "further_tops_looked_at": 13}}, "main_hops": [{"hop": 1, "between_forms": ["F", "E"], "atoms_that_move_A": [["B", 0.66]], "B_at_the_top": {"height_A": -1.61, "neighbours_A": {"Al": [2.04, 2.12, 2.14, 2.23], "Sc": [2.4]}, "next_atom_beyond_those_A": 2.91, "Voronoi_volume_A3": 12.9}, "top": "Its higher end, as no barrier was found between the two.", "top_over_its_two_ends_eV": {"r²SCAN": [0.0, 0.13]}, "top_over_the_lowest_form_eV": {"r²SCAN": 1.49}}, {"hop": 2, "between_forms": ["F", "C"], "atoms_that_move_A": [["B", 2.89], ["Al", 1.22], ["O", 0.83]], "B_at_the_top": {"height_A": -1.64, "neighbours_A": {"Al": [2.03, 2.04, 2.08, 2.52], "Sc": [2.34]}, "next_atom_beyond_those_A": 2.92, "Voronoi_volume_A3": 14.0}, "top_over_its_two_ends_eV": {"r²SCAN": [0.0, 1.38]}, "top_over_the_lowest_form_eV": {"r²SCAN": 1.49}}, {"hop": 3, "between_forms": ["A", "D"], "atoms_that_move_A": [["B", 2.65], ["Al", 1.07], ["Al", 1.05], ["O", 1.05]], "B_at_the_top": {"height_A": -1.46, "neighbours_A": {"Al": [2.02, 2.11, 2.42, 2.45], "Sc": [2.46]}, "next_atom_beyond_those_A": 2.96, "Voronoi_volume_A3": 14.7}, "top_over_its_two_ends_eV": {"r²SCAN": [1.65, 0.48]}, "top_over_the_lowest_form_eV": {"r²SCAN": 1.65}}, {"hop": 4, "between_forms": ["B", "D"], "atoms_that_move_A": [["B", 2.03], ["Al", 1.76], ["Al", 1.57], ["Al", 1.56], ["O", 1.41], ["O", 0.98], ["O", 0.86], ["O", 0.82]], "B_at_the_top": {"height_A": -2.19, "neighbours_A": {"Al": [2.06, 2.11, 2.14, 2.22, 2.38]}, "next_atom_beyond_those_A": 2.7, "Voronoi_volume_A3": 11.7}, "top_over_its_two_ends_eV": {"r²SCAN": [1.62, 0.5]}, "top_over_the_lowest_form_eV": {"r²SCAN": 1.67}}], "lowest_route_along_[10-1]": {"highest_hop": 4, "migration_barrier_eV": {"r²SCAN": 1.67, "PBEsol": 1.68, "RPBE": 1.65}}, "lowest_route_along_[-12-1]": {"highest_hop": 4, "migration_barrier_eV": {"r²SCAN": 1.67, "PBEsol": 1.68, "RPBE": 1.65}}}], "result": {"in the perfect crystal": {"migration_barrier_eV": {"r²SCAN": 1.74, "PBEsol": 1.64, "RPBE": 1.57}}, "along [10-1]": {"migration_barrier_eV": {"r²SCAN": 1.67, "PBEsol": 1.68, "RPBE": 1.65}}, "along [-12-1]": {"migration_barrier_eV": {"r²SCAN": 1.67, "PBEsol": 1.68, "RPBE": 1.65}}, "segregation_energy_eV_negative_if_bound": {"r²SCAN": -1.99, "PBEsol": -1.83, "RPBE": -1.79}, "easiest_top_over_the_lowest_state_in_the_perfect_crystal_eV": {"r²SCAN": -0.32, "PBEsol": -0.16, "RPBE": -0.14}, "with_the_segregation_energy_counted": {"about": "That difference plus the segregation energy is the change in the activation energy of the flux that this defect carries, while it's dilute and in equilibrium with the perfect crystal. A strongly bound one soon fills its sites, and then gains less. Another defect may carry more."}, "log10_rates": {"about": "The common logarithm of (kT/h) exp(−E/kT), per second, with that migration barrier as E. The prefactor is assumed, and entropies and correlation are left out, so it may be off by a few powers of ten. It's for a defect that is already there.", "at_100_C": {"perfect crystal": {"r²SCAN": -10.6, "PBEsol": -9.3, "RPBE": -8.3, "spread": 2.3}}, "at_400_C": {"perfect crystal": {"r²SCAN": 0.1, "PBEsol": 0.9, "RPBE": 1.4, "spread": 1.3}}}}, "structures": {"of": "B as an interstitial, at the interface, relaxed in r²SCAN", "cell_A": [[8.6688, 5.0049, 0.0], [-8.6688, 5.0049, 0.0], [-0.9895, 0.6145, 26.0755]], "interface_at_z_A": 13.04, "symbols": "Sc Al Al Al Sc Al Al Al Sc Al Al Al Si Si Si Si O O O O O O O O Sc Al Al Al Sc Al Al Al Sc Al Al Al Sc Al Al Al Sc Al Al Al Sc Al Al Al Sc Al Al Al Sc Al Al Al Sc Al Al Al Sc Al Al Al Sc Al Al Al Sc Al Al Al Sc Al Al Al Sc Al Al Al Sc Al Al Al O O O O O O O O Si Si Si Si O O O O O O O O Si Si Si Si O O O O O O O O Si Si Si Si O O O O O O O O Si Si Si Si O O O O O O O O Al Al Sc Sc Al Al Al Al B", "lowest_form_A": [[6.62, 5.9, 24.07], [-0.45, 3.31, 24.2], [0.95, 0.93, 24.43], [4.86, -1.76, 24.42], [3.77, 0.8, 24.43], [5.02, 3.24, 24.4], [6.53, 0.67, 23.71], [2.22, 3.28, 23.62], [0.77, 5.94, 24.16], [2.31, 8.43, 23.85], [3.84, 5.72, 24.38], [-0.73, 8.46, 24.28], [2.35, 1.06, 21.57], [6.81, -1.49, 21.54], [7.24, 3.11, 21.75], [2.38, 6.01, 21.69], [2.1, 2.58, 21.96], [6.52, -0.01, 22.06], [7.32, 4.43, 22.68], [1.9, 7.37, 22.42], [2.56, 5.07, 23.05], [7.75, 2.05, 22.97], [7.21, -2.46, 22.8], [2.21, 0.18, 22.99], [1.8, 8.46, 0.43], [3.24, 0.98, 0.58], [4.68, -1.49, 0.62], [0.32, 1.04, 0.5], [7.57, -1.44, 0.39], [0.34, 6.02, 0.49], [1.82, 3.57, 0.49], [6.12, 1.04, 0.61], [4.65, 3.47, 0.63], [6.15, 6.0, 0.56], [7.53, 3.54, 0.47], [3.3, 6.0, 0.42], [4.65, 6.8, 2.9], [6.12, -0.7, 2.88], [7.56, -3.18, 2.84], [3.2, -0.7, 2.88], [1.78, 1.83, 2.86], [3.2, 4.33, 2.88], [4.67, 1.81, 2.92], [0.32, 4.33, 2.84], [7.56, 1.84, 2.86], [0.33, 9.34, 2.85], [1.77, 6.82, 2.85], [6.11, 4.32, 2.91], [7.54, 5.14, 5.22], [0.31, 2.63, 5.2], [1.76, 0.13, 5.22], [6.08, -2.38, 5.23], [4.64, 0.12, 5.23], [6.09, 2.63, 5.24], [7.53, 0.14, 5.21], [3.2, 2.63, 5.24], [1.76, 5.14, 5.22], [3.19, 7.63, 5.25], [4.65, 5.13, 5.26], [0.32, 7.64, 5.21], [1.74, 8.45, 7.61], [3.2, 0.93, 7.57], [4.63, -1.57, 7.6], [0.26, 0.94, 7.58], [7.51, -1.56, 7.53], [0.32, 5.92, 7.56], [1.73, 3.46, 7.57], [6.04, 0.92, 7.56], [4.62, 3.45, 7.64], [6.07, 5.95, 7.62], [7.52, 3.46, 7.55], [3.19, 5.95, 7.6], [4.58, 6.73, 10.04], [6.08, -0.79, 9.94], [7.49, -3.2, 9.94], [3.18, -0.77, 9.96], [1.74, 1.76, 9.86], [3.06, 4.26, 10.03], [4.65, 1.71, 9.99], [0.23, 4.19, 9.93], [7.54, 1.73, 9.81], [0.25, 9.3, 9.97], [1.73, 6.79, 9.99], [6.02, 4.23, 10.04], [3.8, 3.34, 13.43], [-0.28, 5.27, 13.6], [0.4, 0.02, 13.38], [4.29, -1.99, 13.52], [1.21, 3.11, 13.74], [5.49, 1.39, 13.37], [5.66, 5.79, 13.55], [1.57, 7.84, 14.12], [0.37, 4.18, 14.57], [4.52, 2.22, 14.38], [4.82, 6.82, 14.51], [0.66, 9.03, 14.66], [3.55, 1.09, 15.03], [7.91, -1.71, 15.33], [7.89, 3.51, 15.2], [3.62, 5.88, 15.06], [1.23, 4.93, 15.73], [5.34, 2.95, 15.54], [5.52, -2.51, 15.77], [1.28, -0.01, 15.8], [2.66, 0.64, 16.32], [6.81, -1.84, 16.47], [6.71, 3.35, 16.28], [2.58, 5.59, 16.27], [2.46, 1.96, 17.22], [6.46, -0.38, 17.06], [6.4, 4.75, 17.01], [2.27, 7.01, 16.98], [3.24, 4.53, 17.32], [7.1, 2.19, 17.34], [7.29, -2.84, 17.65], [3.36, -0.54, 17.2], [2.85, 3.22, 18.17], [6.96, 0.77, 18.08], [7.02, 5.67, 18.18], [2.91, 8.11, 17.96], [4.1, 2.83, 19.12], [-0.27, 5.39, 18.69], [-0.27, 9.98, 18.6], [4.22, 7.48, 18.64], [1.55, 3.52, 19.07], [5.86, 0.88, 19.26], [5.99, 5.73, 19.44], [1.8, 8.41, 19.1], [0.44, 4.43, 19.78], [4.89, 1.83, 20.12], [4.85, 6.77, 19.93], [0.6, 9.26, 19.74], [3.83, 0.89, 20.93], [-0.66, 3.48, 20.46], [-0.36, 8.24, 20.56], [3.7, 6.0, 20.78], [1.13, 5.4, 20.88], [5.8, 2.73, 21.14], [5.48, -2.11, 20.88], [1.21, 0.43, 20.63], [0.33, 5.86, 12.08], [4.51, 4.76, 12.45], [4.64, -0.25, 12.38], [7.32, -4.76, 12.37], [2.65, 7.65, 12.71], [6.5, 2.4, 12.19], [2.22, 3.08, 12.35], [1.75, 0.27, 12.14], [2.7, 5.74, 11.72]], "top_of_the_easiest_route_A": [[6.62, 5.9, 24.07], [-0.45, 3.31, 24.2], [0.95, 0.93, 24.43], [4.86, -1.76, 24.42], [3.77, 0.8, 24.43], [5.02, 3.24, 24.4], [6.53, 0.67, 23.71], [2.22, 3.28, 23.62], [0.77, 5.94, 24.16], [2.31, 8.43, 23.85], [3.84, 5.72, 24.38], [-0.73, 8.46, 24.28], [2.35, 1.06, 21.57], [6.81, -1.49, 21.54], [7.24, 3.11, 21.75], [2.38, 6.01, 21.69], [2.1, 2.58, 21.96], [6.52, -0.01, 22.06], [7.32, 4.43, 22.68], [1.9, 7.37, 22.42], [2.56, 5.07, 23.05], [7.75, 2.05, 22.97], [7.21, -2.46, 22.8], [2.21, 0.18, 22.99], [1.83, 8.49, 0.43], [3.26, 1.02, 0.57], [4.72, -1.45, 0.63], [0.36, 1.07, 0.5], [7.6, -1.4, 0.38], [0.38, 6.05, 0.49], [1.85, 3.6, 0.49], [6.15, 1.07, 0.61], [4.68, 3.51, 0.65], [6.19, 6.03, 0.56], [7.57, 3.57, 0.47], [3.33, 6.04, 0.42], [4.71, 6.86, 2.9], [6.18, -0.64, 2.88], [7.62, -3.11, 2.84], [3.26, -0.64, 2.89], [1.83, 1.89, 2.86], [3.25, 4.39, 2.88], [4.72, 1.86, 2.92], [0.38, 4.38, 2.85], [7.62, 1.9, 2.86], [0.39, 9.4, 2.84], [1.83, 6.87, 2.85], [6.17, 4.39, 2.91], [7.63, 5.23, 5.19], [0.4, 2.72, 5.23], [1.84, 0.22, 5.22], [6.19, -2.27, 5.21], [4.72, 0.2, 5.24], [6.16, 2.71, 5.23], [7.62, 0.22, 5.23], [3.29, 2.72, 5.25], [1.84, 5.22, 5.24], [3.3, 7.7, 5.25], [4.73, 5.21, 5.26], [0.42, 7.72, 5.18], [1.85, 8.52, 7.58], [3.27, 1.03, 7.56], [4.73, -1.46, 7.62], [0.32, 1.02, 7.6], [7.63, -1.44, 7.6], [0.39, 6.04, 7.59], [1.84, 3.54, 7.59], [6.12, 1.01, 7.59], [4.74, 3.54, 7.69], [6.12, 6.13, 7.48], [7.65, 3.49, 7.44], [3.29, 6.04, 7.64], [4.76, 6.83, 10.0], [6.17, -0.65, 10.02], [7.66, -2.98, 10.11], [3.26, -0.71, 9.93], [1.81, 1.85, 9.84], [3.17, 4.33, 10.2], [4.65, 1.74, 10.01], [0.38, 4.42, 10.03], [7.56, 1.96, 9.83], [0.49, 9.37, 9.93], [1.84, 6.82, 10.13], [6.61, 4.66, 9.55], [3.66, 3.22, 13.59], [-0.36, 5.4, 13.64], [0.24, 0.06, 13.38], [4.09, -2.14, 13.4], [1.07, 3.2, 13.7], [5.38, 1.3, 13.41], [5.49, 5.65, 13.45], [1.31, 7.77, 13.98], [0.23, 4.23, 14.55], [4.42, 2.08, 14.47], [4.66, 6.71, 14.41], [0.49, 9.01, 14.61], [3.46, 0.93, 15.06], [7.73, -1.67, 15.23], [7.73, 3.5, 15.17], [3.46, 5.79, 14.98], [1.08, 4.89, 15.77], [5.25, 2.78, 15.64], [5.4, -2.58, 15.64], [1.2, -0.15, 15.8], [2.56, 0.51, 16.35], [6.67, -1.91, 16.39], [6.64, 3.23, 16.32], [2.48, 5.49, 16.25], [2.37, 1.84, 17.25], [6.34, -0.49, 17.08], [6.32, 4.61, 17.09], [2.24, 6.9, 17.0], [3.18, 4.4, 17.24], [7.13, 2.06, 17.31], [7.2, -2.95, 17.51], [3.29, -0.65, 17.2], [2.82, 3.11, 18.15], [6.93, 0.66, 18.07], [6.98, 5.6, 18.17], [2.87, 8.01, 17.98], [4.11, 2.75, 19.07], [-0.28, 5.27, 18.65], [-0.26, 9.98, 18.58], [4.2, 7.41, 18.63], [1.57, 3.46, 19.09], [5.87, 0.82, 19.27], [6.01, 5.71, 19.47], [1.77, 8.35, 19.11], [0.46, 4.39, 19.78], [4.9, 1.8, 20.12], [4.86, 6.75, 19.95], [0.59, 9.25, 19.73], [3.84, 0.89, 20.93], [-0.64, 3.45, 20.48], [-0.36, 8.24, 20.55], [3.72, 5.99, 20.81], [1.14, 5.41, 20.85], [5.8, 2.73, 21.12], [5.48, -2.1, 20.85], [1.24, 0.42, 20.61], [0.09, 6.37, 12.29], [4.38, 4.5, 12.52], [4.54, -0.33, 12.4], [7.21, -4.94, 12.22], [2.44, 7.84, 12.57], [6.3, 2.3, 12.2], [2.14, 2.92, 12.4], [1.65, 0.33, 12.15], [5.36, 3.67, 10.85]]}, "notes_on_the_results": {"doubts": ["For B as an interstitial, at the interface: its lowest form also has Al, O and Sc of the clean cell over 0.7 Å from any site, as when the guest pushes an atom aside or takes its place, or the other material flexes.", "For B as an interstitial, at the interface: its highest hop along [10-1] moves 8 atoms at once, by 11.0 Å in all, in a cell only 10.0 Å wide, so its barrier may depend on that width.", "For B as an interstitial, at the interface: its highest hop along [-12-1] moves 8 atoms at once, by 11.0 Å in all, in a cell only 10.0 Å wide, so its barrier may depend on that width."]}, "run_times": ["search for forms and paths on the learned potential PET-MAD (149 atoms): 4,636 s on 16 vCPUs (AMD EPYC).", "r²SCAN relaxations of forms, paths and saddles in the DFT code, 28 runs (109 to 149 atoms): 125 to 2,305 s each on 8 vCPUs (AMD EPYC, Intel Xeon).", "search for forms and paths on the learned potential PET-MAD, 13 runs (109 to 149 atoms): 3 to 1,394 s each on 8 vCPUs (AMD EPYC, Intel Xeon).", "r²SCAN single point, with a search for lower electronic states, in the DFT code, 9 runs (149 atoms): 33 to 47 s each on one H100.", "PBEsol stresses of the perfect crystal, for its lattice, in the DFT code (4 atoms): 5 s on 16 vCPUs (AMD EPYC).", "PBEsol single point, with a search for lower electronic states, in the DFT code, 4 runs (149 atoms): 20 to 30 s each on one H100.", "RPBE stresses of the perfect crystal, for its lattice, in the DFT code (4 atoms): 5 s on 16 vCPUs (AMD EPYC).", "RPBE single point, with a search for lower electronic states, in the DFT code, 4 runs (149 atoms): 20 to 38 s each on one H100.", "r²SCAN single point, with a search for lower electronic states, in the DFT code (148 atoms): 692 s on 16 vCPUs (AMD EPYC).", "PBEsol single point, with a search for lower electronic states, in the DFT code (148 atoms): 256 s on 16 vCPUs (AMD EPYC).", "RPBE single point, with a search for lower electronic states, in the DFT code (148 atoms): 283 s on 16 vCPUs (AMD EPYC).", "r²SCAN single point, with a search for lower electronic states, in the DFT code, 4 runs (108 to 109 atoms): 361 to 526 s each on 8 vCPUs (AMD EPYC, AMD EPYC 9755, Intel Xeon).", "PBEsol single point, with a search for lower electronic states, in the DFT code, 3 runs (108 to 109 atoms): 174 to 608 s each on 8 vCPUs (AMD EPYC, AMD EPYC 9755, Intel Xeon).", "RPBE single point, with a search for lower electronic states, in the DFT code, 3 runs (108 to 109 atoms): 138 to 172 s each on 8 vCPUs (AMD EPYC, AMD EPYC 9755)."]}